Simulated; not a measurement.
{"formula": "Zr5Mn4In", "space_group": "P4/mmm", "property": "magnetic ground state among collinear orders", "method": {"name": "r²SCAN", "program": "dft", "known_error": "On metals of V to Ni other than oxides and halides in our tests, it told rightly whether a magnet has a net moment or is an antiferromagnet in 82 of 96, made strong magnets' net moments 14% too large on average, and gave moments to 13 of 22 that have no magnetic order. Its competing phases and elements may have used any of our builds. Put on one zero, their energies agreed within 0.13 meV per atom in nine of ten, but about one magnetic run in fifty ended in another state."}, "notes": ["The moments are spins alone, and a site's is that within a sphere whose radius is about 0.4 of its atom's shortest bond.", "A label such as Zr2 counts that element's sites, in the structure's order.", "Plain r²SCAN's moments in the antiferromagnetic metals that we tested were about right where the measured ones are large, but 1 to 2 μB too high where those are about 2 μB or less. Plain r²SCAN also gives moments, small or large, to many metals that have no magnetic order.", "r²SCAN's large moments on Mn made several metals' volumes over 5% too large in our tests."], "caution": "Some of these results are doubtful; see the notes after them.", "structure": {"cell": {"a": 3.102, "c": 20.471}, "sites": [["Zr", "1a", 0, 0, 0], ["Zr", "2g", 0, 0, 0.1945], ["Zr", "2g", 0, 0, 0.3858], ["Mn", "2h", 0.5, 0.5, 0.0953], ["Mn", "2h", 0.5, 0.5, 0.291], ["In", "1d", 0.5, 0.5, 0.5]], "relaxed_in": "r²SCAN", "starting_structure": "a guess, made by putting other elements into a known structure and scaling its cell"}, "values": {"magnetic_order": "antiferromagnetic", "kind_of_order_is_decided_in_this_method": true, "net_moment_μB_per_formula_unit": 0.0, "site_moments_μB": {"Zr2": [0.64, -0.64], "Zr3": [0.46, -0.46], "Mn1": [3.72, -3.72], "Mn2": [3.76, -3.76]}, "list_of_orders": [{"order": "the ground state's order (spins opposed in none of the Mn1–Mn1 pairs at 3.13 Å, all at 3.91 Å, none of the Mn1–Mn2 pairs at 3.93 Å and all of the Mn2–Mn2 pairs at 8.47 Å)", "energy_meV_per_magnetic_atom": -10.6}, {"order": "spins opposed in none of the Mn1–Mn1 pairs at 3.13 Å, none at 3.91 Å, none of the Mn1–Mn2 pairs at 3.93 Å and all of the Mn2–Mn2 pairs at 8.47 Å", "energy_meV_per_magnetic_atom": -7.7}, {"order": "spins opposed in none of the Mn1–Mn1 pairs at 3.13 Å, all at 3.91 Å, none of the Mn1–Mn2 pairs at 3.93 Å and none of the Mn2–Mn2 pairs at 8.47 Å", "energy_meV_per_magnetic_atom": -7.0}, {"order": "parallel spins on Mn1 and Mn2 with Zr1 and Zr2 opposed", "energy_meV_per_magnetic_atom": 0}, {"order": "spins opposed in all of the Mn1–Mn1 pairs at 3.13 Å, all at 3.91 Å, all of the Mn1–Mn2 pairs at 3.93 Å and all of the Mn2–Mn2 pairs at 8.47 Å", "energy_meV_per_magnetic_atom": 252}]}, "ground_state": {"method": "r²SCAN", "program": "dft", "energy_above_hull_meV_per_atom": 124}, "notes_on_the_results": {"notes": ["By their coarse meshes of k-points, the list's energies can be several meV off.", "The crystal's relaxation moved far from the starting structure.", "Spins are parallel out to 3.10 Å, and opposed in all of the Mn1–Mn1 pairs at 3.90 Å and in none of the Mn1–Mn2 pairs at 4.01 Å. The spins form (001) layers 3.9 to 8.6 Å apart, two up and two down.", "This is the lowest state found from 33 collinear starts. The list's distances and energies, per Mn, are from rougher runs with fewer k-points, on the structure relaxed from parallel spins. With the two compared states relaxed and with the full k-points, this state lies 18.6 meV per Mn below the state whose large Mn spins are parallel. The list leaves out further states, from −2.0 up."]}}